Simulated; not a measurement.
{"material": "Pmmn CuTe(001) on Fd-3m C(100)", "family": "metals on semiconductors and insulators", "design": {"substrate": "C", "film": "CuTe", "fit": 1}, "method": "One abrupt interface between two stoichiometric slabs in vacuum, at 0 K, with the film strained to the substrate. Indices are on the axes of each space group's standard setting. Each crystal was relaxed beforehand in r²SCAN+rVV10 in VASP. The learned potential PET-MAD ranked its faces and endings, and with D3 chose the arrangement, and but for magnetic metals and some other magnets set the film's thinning and inner displacements and each slab's far face, which DFT holds as they are. r²SCAN+rVV10 in our DFT code (PAW, 480 eV, dipole correction) relaxed up to 6 Å on each side of the interface, and the same atoms of each slab alone, for up to three pairs of endings. The values are those of the pair with the highest work of separation less the cost of its two cuts, which is the potential's less what the bare slabs gain in DFT. A further search with PET-MAD and D3 then tried the film's other turns and mirror images, with the endings that had ranked first. The best placing of each was relaxed in the same way. They're ranked against single points of the first search's leading pair on that build. Another orientation is ranked by its joined cell's energy, as far as that holds with and without the change in the bare film's. A lead of under 0.05 J/m² counts as a tie, or under 0.2 where a cell has rearranged. Band edges are those of the unstrained bulk crystals in HSE06, plus any spin–orbit shift, lined up by the atoms' potentials in each slab's middle, and followed to the interface along any field there.", "check_against_measurements": {"summary": "The barriers were compared with published measurements on 249 pairs, whatever face was measured and with a pair's two barriers related by its measured gap, and were 0.45 eV off for electrons and 0.53 for holes (root mean square), with the largest misses on wide gaps. Their differences between two substrates under one metal beat predicting none, though for electrons only narrowly without the gaps of over 5 eV, but those between two metals on one substrate didn't: they were 0.44 eV off against 0.38, though 70% of those measured at 0.2 eV or more had the right sign. The works were compared with those of 62 pairs, mostly from liquid drops on ceramics or glass and then raised by 28% (the median by which the solid metals' calculated surface energies exceed their liquids' measured surface tensions), and were 0.76 J/m² too high on average, most of all on nitrides, SiC and diamond, and their differences were worse than predicting none (1.04 against 0.54 J/m²). The dipole is unchecked. Where two metals' barriers were calculated to differ by 0.65 eV or more, the measured difference was typically a third of that, so a ranking of metals is the calculation's, and may not hold in real contacts. The 25 electron barriers that were calculated at 0.6 eV or less, with 1.5 eV or more for holes, were 0.5 eV too low on average. About a fifth of the library was added after this comparison: most of its magnets, ordered alloys and semimetals, every crystal of over 24 atoms, and those with Pr, Nd or a noble gas. Eleven electron barriers with those metals, seven of them Cr's, were then 0.77 eV off, or 0.43 without Cr on BN, which was 2.2 eV too low. Three more were stopped unfinished.", "properties": {"electron barrier": {"bar": "missed, with an error in a change of substrate of 0.63 eV, against a bar of 0.40 and 1.31 for predicting no change", "least_change_taken_as_resolved": "0.65 eV"}, "hole barrier": {"bar": "missed, with an error in a change of substrate of 0.80 eV, against a bar of 0.40 and 1.71 for predicting no change", "least_change_taken_as_resolved": "0.8 eV"}}, "failed": {"a barrier's change between two metals on one substrate": "an error of 0.44 eV, against a bar of 0.40 and 0.38 for predicting no change", "work of separation": "an error in a change of 1.04 J/m², against a bar of 0.45 and 0.54 for predicting no change"}}, "known_limit": "Against measurements of liquid metals on crystals with a gap, this method's works of separation did worse than predicting no change. They are those of ideal, clean faces, and can be many times the measured ones, above all on diamond, SiC and nitrides. Our DFT code often warns that a k-mesh, which is shifted off Γ, lacks the crystal's symmetry. For 107 bulk crystals with that warning, the HSE06 gaps were within 0.1 eV of VASP's. Its effect on the slabs is untested.", "warnings": ["Nothing tests how far the two crystals would react in time, or whether this interface could be grown. Other faces, endings or oxygen contents can give very different values."], "caution": "Some of these results are doubtful; see the notes after them.", "substrate": {"formula": "C", "space_group": "Fd-3m", "lattice_lengths_A": [3.559, 3.559, 3.559], "face": "(100)", "cells_in_the_ending": 1, "outer_planes_before_relaxing": "C, C at 0.9 Å, C at 1.8 Å, C at 2.7 Å", "hse06_gap_eV": 5.3, "r2scan_rvv10_gap_without_spin_orbit_coupling_eV": 4.33, "spin_orbit_coupling_included": false, "bare_ionisation_energy_eV": 6.68, "bare_electron_affinity_eV": 1.38}, "film": {"formula": "CuTe", "space_group": "Pmmn", "lattice_lengths_A": [3.195, 3.984, 7.101], "face": "(001)", "cells_in_the_ending": 1, "outer_planes_before_relaxing": "Te, Cu at 1.7 Å, Cu at 2.2 Å", "on_the_relaxed_bare_face": "each element's outermost atom lies at a depth of 0.0 Å for Te and 1.7 Å for Cu", "note": "The lattice lengths are the unstrained crystal's, and the bare levels the strained film's.", "bare_work_function_eV": 4.58}, "fit": "4 cells of CuTe(001) on 8 of C(100), with [1-10] along [01-1], in 50.7 Å² and 176 atoms; the film is strained by +1.8% and −2.3% in the plane and +0.2% along its normal", "values": {"electron_barrier_eV": 3.67, "hole_barrier_eV": 1.64, "work_of_separation_J_per_m2": 0.34, "shortest_distance_across_A": 3.34, "interface_dipole_eV": -0.47}, "standard_errors": {}, "definitions": {"electron_barrier_eV": "The substrate's conduction edge less the Fermi level.", "hole_barrier_eV": "The Fermi level less the substrate's valence edge.", "work_of_separation_J_per_m2": "The energy to part the interface into two relaxed slabs, with the film still strained.", "shortest_distance_across_A": "The shortest distance between an atom of the substrate and one of the film.", "interface_dipole_eV": "How far joining raises the film's levels against the substrate's, from where a common vacuum level puts them."}, "search": ["the learned potential PET-MAD, with D3's dispersion, relaxed 32 placings in its first search and 32 more in its further one, and has a work of separation of 0.27 J/m² for the reported placing", "C ends, before relaxing and in one cell of its face, in C, C at 0.9 Å, C at 1.8 Å, C at 2.7 Å", "CuTe ends, before relaxing and in one cell of its face, in Te, Cu at 1.7 Å, Cu at 2.2 Å", "the far face of C, away from the interface, is capped with hydrogen, which the count of atoms includes"], "other_endings": null, "bonding": "shortest distance across 3.34 Å (Te–C, the film's atom first); contacts within 1.17 times their covalent radii and 0.7 Å of both atoms' shortest: none", "structure": {"cell_A": [[0.0, -5.033, 0.0], [10.066, 2.516, 0.0], [0.0, 0.0, 40.96]], "symbols": "C C C C C C C C C C C C C C C C H H C C C C C C C C C C C C C C C C H H C C C C C C C C C C C C C C C C H H C C C C C C C C C C C C C C C C H H C C C C C C C C C C C C C C C C H H C C C C C C C C C C C C C C C C H H C C C C C C C C C C C C C C C C H H C C C C C C C C C C C C C C C C H H Te Cu Cu Te Te Cu Cu Te Te Cu Cu Te Te Cu Cu Te Te Cu Cu Te Te Cu Cu Te Te Cu Cu Te Te Cu Cu Te", "substrate_atoms": 144, "positions_from_the_learned_potential_A": [[0.15, -1.26, 7.53], [10.06, 0.0, 8.36], [1.26, -2.52, 9.26], [1.26, -1.26, 10.15], [10.07, 1.26, 11.03], [-0.0, -2.52, 11.92], [1.26, -2.52, 12.81], [1.26, -1.26, 13.7], [-0.0, -1.26, 14.59], [-0.0, -2.52, 15.48], [1.26, -2.52, 16.37], [1.24, -1.26, 17.26], [10.06, 1.26, 18.21], [0.0, -2.52, 19.15], [1.35, -2.52, 19.96], [1.82, -1.26, 20.63], [9.82, 1.26, 6.51], [1.15, -1.26, 7.28], [0.15, -3.77, 7.53], [10.06, -2.52, 8.36], [1.26, 0.0, 9.26], [1.26, -3.77, 10.15], [10.07, -1.26, 11.03], [0.0, 0.0, 11.92], [1.26, 0.0, 12.81], [1.26, -3.77, 13.7], [-0.0, -3.77, 14.59], [0.0, 0.0, 15.48], [1.26, 0.0, 16.37], [1.25, -3.77, 17.26], [10.06, -1.26, 18.21], [0.0, -0.0, 19.15], [1.34, -0.01, 19.96], [1.83, -3.78, 20.64], [9.82, -1.26, 6.51], [1.15, -3.78, 7.28], [2.66, -1.26, 7.53], [2.51, -2.52, 8.36], [3.77, -2.52, 9.26], [3.78, -1.26, 10.15], [2.52, -1.26, 11.03], [2.52, -2.52, 11.92], [3.77, -2.52, 12.81], [3.77, -1.26, 13.7], [2.52, -1.26, 14.59], [2.52, -2.52, 15.48], [3.77, -2.52, 16.37], [3.78, -1.26, 17.26], [2.51, -1.26, 18.09], [2.51, -2.52, 18.91], [3.69, -2.52, 19.95], [3.21, -1.26, 20.62], [2.27, -1.26, 6.51], [3.67, -1.26, 7.28], [2.66, -3.77, 7.53], [2.51, 0.0, 8.36], [3.77, 0.0, 9.26], [3.78, -3.77, 10.15], [2.52, -3.78, 11.03], [2.52, 0.0, 11.92], [3.77, -0.0, 12.81], [3.77, -3.77, 13.7], [2.52, -3.77, 14.59], [2.52, 0.0, 15.48], [3.77, -0.0, 16.37], [3.79, -3.77, 17.26], [2.52, -3.77, 18.08], [2.52, 0.01, 18.91], [3.69, -0.0, 19.96], [3.21, -3.77, 20.62], [2.27, -3.77, 6.51], [3.67, -3.78, 7.28], [5.18, -1.26, 7.53], [5.03, -2.52, 8.36], [6.29, -2.52, 9.26], [6.29, -1.26, 10.15], [5.03, -1.26, 11.03], [5.03, -2.52, 11.92], [6.29, -2.52, 12.81], [6.29, -1.26, 13.7], [5.03, -1.26, 14.59], [5.03, -2.52, 15.48], [6.29, -2.52, 16.37], [6.28, -1.26, 17.25], [5.04, -1.26, 18.21], [5.03, -2.52, 19.15], [6.37, -2.52, 19.95], [6.84, -1.26, 20.63], [4.79, -1.26, 6.51], [6.19, -1.26, 7.28], [5.18, 1.26, 7.53], [5.03, 0.0, 8.36], [6.29, 0.0, 9.26], [6.29, 1.26, 10.15], [5.03, 1.26, 11.03], [5.03, 0.0, 11.92], [6.29, -0.0, 12.81], [6.29, 1.26, 13.7], [5.03, 1.26, 14.59], [5.03, 0.0, 15.48], [6.29, -0.0, 16.37], [6.28, 1.26, 17.25], [5.03, -3.77, 18.21], [5.04, -0.0, 19.15], [6.36, -0.01, 19.95], [6.84, 1.25, 20.62], [4.79, -3.77, 6.51], [6.19, 1.26, 7.28], [7.7, -1.26, 7.53], [7.54, -2.52, 8.36], [8.81, -2.52, 9.26], [8.81, -1.26, 10.15], [7.55, -1.26, 11.03], [7.55, -2.52, 11.92], [8.81, -2.52, 12.81], [8.81, -1.26, 13.7], [7.55, -1.26, 14.59], [7.55, -2.52, 15.48], [8.81, -2.52, 16.37], [8.82, -1.25, 17.26], [7.55, -1.26, 18.08], [7.55, -2.52, 18.91], [8.72, -2.52, 19.96], [8.24, -1.26, 20.63], [7.3, -1.26, 6.51], [8.7, -1.26, 7.28], [7.7, 1.26, 7.53], [7.54, 0.0, 8.36], [8.81, 0.0, 9.26], [8.81, 1.26, 10.15], [7.55, 1.26, 11.03], [7.55, -0.0, 11.92], [8.81, -0.0, 12.81], [8.81, 1.26, 13.7], [7.55, 1.26, 14.59], [7.55, -0.0, 15.48], [8.81, -0.0, 16.37], [8.82, 1.25, 17.25], [7.55, 1.25, 18.08], [7.55, -0.0, 18.91], [8.71, -0.0, 19.96], [8.23, 1.26, 20.62], [7.3, 1.26, 6.51], [8.7, 1.26, 7.28], [8.79, -2.21, 34.45], [7.54, 1.25, 32.81], [10.06, 1.89, 32.24], [8.8, 0.32, 30.61], [8.78, -2.22, 27.56], [7.52, 1.25, 25.93], [10.03, 1.87, 25.37], [8.8, 0.31, 23.72], [6.28, -0.32, 34.45], [5.02, -1.89, 32.81], [7.54, -1.26, 32.24], [6.28, -2.83, 30.61], [6.27, -0.33, 27.56], [5.01, -1.9, 25.93], [7.52, -1.27, 25.36], [6.25, -2.85, 23.72], [3.76, -3.47, 34.45], [2.5, -0.01, 32.81], [5.03, 0.63, 32.24], [3.76, -0.94, 30.61], [3.74, -3.47, 27.55], [2.48, -0.01, 25.93], [5.01, 0.62, 25.37], [3.76, -0.94, 23.72], [1.24, -1.58, 34.45], [10.05, -0.64, 32.81], [2.51, -2.52, 32.24], [1.25, -4.09, 30.61], [1.24, -1.59, 27.55], [10.03, -0.64, 25.93], [2.49, -2.53, 25.34], [1.22, -4.12, 23.72]], "relaxed_positions_A": [[0.15, -1.26, 7.53], [10.06, 0.0, 8.36], [1.26, -2.52, 9.26], [1.26, -1.26, 10.15], [10.07, 1.26, 11.03], [0.0, -2.52, 11.92], [1.26, -2.52, 12.81], [1.26, -1.26, 13.7], [0.0, -1.26, 14.59], [0.0, -2.52, 15.48], [1.26, -2.52, 16.37], [1.24, -1.26, 17.26], [10.07, 1.26, 18.22], [-0.0, -2.52, 19.17], [1.35, -2.52, 19.97], [1.82, -1.26, 20.65], [9.82, 1.26, 6.51], [1.15, -1.26, 7.28], [0.15, -3.77, 7.53], [10.06, -2.52, 8.36], [1.26, 0.0, 9.26], [1.26, -3.77, 10.15], [10.07, -1.26, 11.03], [0.0, 0.0, 11.92], [1.26, 0.0, 12.81], [1.26, -3.77, 13.7], [0.0, -3.77, 14.59], [0.0, 0.0, 15.48], [1.26, 0.0, 16.37], [1.24, -3.77, 17.26], [10.06, -1.26, 18.22], [-0.0, 0.0, 19.17], [1.35, 0.0, 19.97], [1.83, -3.77, 20.65], [9.82, -1.26, 6.51], [1.15, -3.78, 7.28], [2.66, -1.26, 7.53], [2.51, -2.52, 8.36], [3.77, -2.52, 9.26], [3.78, -1.26, 10.15], [2.52, -1.26, 11.03], [2.52, -2.52, 11.92], [3.77, -2.52, 12.81], [3.77, -1.26, 13.7], [2.52, -1.26, 14.59], [2.52, -2.52, 15.48], [3.77, -2.52, 16.37], [3.79, -1.26, 17.26], [2.52, -1.26, 18.08], [2.51, -2.51, 18.91], [3.68, -2.52, 19.97], [3.2, -1.26, 20.64], [2.27, -1.26, 6.51], [3.67, -1.26, 7.28], [2.66, -3.77, 7.53], [2.51, 0.0, 8.36], [3.77, 0.0, 9.26], [3.78, -3.77, 10.15], [2.52, -3.78, 11.03], [2.52, 0.0, 11.92], [3.77, 0.0, 12.81], [3.77, -3.77, 13.7], [2.52, -3.77, 14.59], [2.52, 0.0, 15.48], [3.77, 0.0, 16.37], [3.79, -3.77, 17.26], [2.52, -3.77, 18.08], [2.52, 0.0, 18.91], [3.68, 0.0, 19.97], [3.21, -3.77, 20.65], [2.27, -3.77, 6.51], [3.67, -3.78, 7.28], [5.18, -1.26, 7.53], [5.03, -2.52, 8.36], [6.29, -2.52, 9.26], [6.29, -1.26, 10.15], [5.03, -1.26, 11.03], [5.03, -2.52, 11.92], [6.29, -2.52, 12.81], [6.29, -1.26, 13.7], [5.03, -1.26, 14.59], [5.03, -2.52, 15.48], [6.29, -2.52, 16.37], [6.28, -1.26, 17.26], [5.03, -1.26, 18.22], [5.04, -2.51, 19.17], [6.38, -2.52, 19.98], [6.86, -1.26, 20.66], [4.79, -1.26, 6.51], [6.19, -1.26, 7.28], [5.18, 1.26, 7.53], [5.03, 0.0, 8.36], [6.29, 0.0, 9.26], [6.29, 1.26, 10.15], [5.03, 1.26, 11.03], [5.03, 0.0, 11.92], [6.29, 0.0, 12.81], [6.29, 1.26, 13.7], [5.03, 1.26, 14.59], [5.03, 0.0, 15.48], [6.29, 0.0, 16.37], [6.28, 1.26, 17.26], [5.03, -3.77, 18.23], [5.04, 0.0, 19.17], [6.38, 0.0, 19.97], [6.86, 1.26, 20.66], [4.79, -3.77, 6.51], [6.19, 1.26, 7.28], [7.7, -1.26, 7.53], [7.54, -2.52, 8.36], [8.81, -2.52, 9.26], [8.81, -1.26, 10.15], [7.55, -1.26, 11.03], [7.55, -2.52, 11.92], [8.81, -2.52, 12.81], [8.81, -1.26, 13.7], [7.55, -1.26, 14.59], [7.55, -2.52, 15.48], [8.81, -2.52, 16.37], [8.82, -1.26, 17.26], [7.55, -1.26, 18.08], [7.55, -2.52, 18.91], [8.71, -2.52, 19.98], [8.24, -1.26, 20.66], [7.3, -1.26, 6.51], [8.7, -1.26, 7.28], [7.7, 1.26, 7.53], [7.54, 0.0, 8.36], [8.81, 0.0, 9.26], [8.81, 1.26, 10.15], [7.55, 1.26, 11.03], [7.55, 0.0, 11.92], [8.81, 0.0, 12.81], [8.81, 1.26, 13.7], [7.55, 1.26, 14.59], [7.55, 0.0, 15.48], [8.81, 0.0, 16.37], [8.82, 1.26, 17.26], [7.55, 1.26, 18.08], [7.55, -0.0, 18.91], [8.71, -0.0, 19.98], [8.24, 1.26, 20.66], [7.3, 1.26, 6.51], [8.7, 1.26, 7.28], [8.78, -2.23, 34.9], [7.52, 1.23, 33.27], [10.04, 1.87, 32.7], [8.78, 0.3, 31.06], [8.79, -2.22, 27.81], [7.53, 1.24, 26.18], [10.03, 1.86, 25.59], [8.78, 0.3, 23.93], [6.26, -0.34, 34.9], [5.0, -1.91, 33.27], [7.53, -1.28, 32.7], [6.26, -2.85, 31.06], [6.26, -0.35, 27.81], [5.01, -1.91, 26.14], [7.53, -1.28, 25.57], [6.27, -2.86, 23.92], [3.74, -3.49, 34.9], [2.49, -0.03, 33.27], [5.01, 0.61, 32.7], [3.75, -0.96, 31.06], [3.75, -3.47, 27.79], [2.49, -0.02, 26.16], [5.02, 0.61, 25.59], [3.78, -0.94, 23.92], [1.23, -1.6, 34.9], [10.04, -0.66, 33.27], [2.49, -2.54, 32.7], [1.23, -4.11, 31.06], [1.24, -1.6, 27.79], [10.04, -0.65, 26.14], [2.49, -2.54, 25.53], [1.21, -4.14, 23.92]], "largest_force_eV_per_A": 0.132}, "notes_on_the_results": {"warnings": ["Alone, the slab of C has states deep in its gap, as a face that isn't fully reconstructed does. Its bare levels, the dipole and the work may therefore be far from a real surface's, and so may the line-up where the crystals hardly bond.", "The comparison with measurements was made on an earlier build than this pair's runs, and wasn't repeated on theirs."], "why_null": "Values of other_endings that aren't known to be sound are left out."}, "run_times": ["structure search with the learned potential PET-MAD and D3 (176 atoms): 793 s on 16 vCPUs (AMD EPYC).", "r²SCAN+rVV10 potentials and edges of a bulk crystal in our DFT code (2 atoms): 7 s on 16 vCPUs (AMD EPYC).", "HSE06 band edges of a bulk crystal in our DFT code (2 atoms): 4 s on 16 vCPUs (AMD EPYC).", "r²SCAN+rVV10 relaxation of a slab in our DFT code, 4 runs (32 to 176 atoms): 48 to 1,115 s each on 16 vCPUs (AMD EPYC, Intel Xeon).", "r²SCAN+rVV10 single point of a slab in our DFT code, 3 runs (32 to 176 atoms): 40 to 660 s each on 16 vCPUs (AMD EPYC, Intel Xeon).", "structure search with the learned potential PET-MAD and D3 (176 atoms): 837 s on 16 vCPUs (AMD EPYC).", "r²SCAN+rVV10 single point of a slab in our DFT code, 4 runs (144 to 176 atoms): 59 to 708 s each on 16 vCPUs (AMD EPYC, Intel Xeon).", "r²SCAN+rVV10 single point of a slab in our DFT code, 2 runs (32 atoms): 65 to 190 s each on 8 vCPUs (AMD EPYC, Intel Xeon).", "potentials and band edges of a bulk crystal in our DFT code, in r²SCAN+rVV10 (2 atoms): 6 s on 16 vCPUs (AMD EPYC).", "r²SCAN+rVV10 relaxation of a slab in our DFT code (176 atoms): 804 s on 16 vCPUs (Intel Xeon).", "r²SCAN+rVV10 relaxation of a slab in our DFT code, 2 runs (32 to 144 atoms): 82 to 378 s each on 8 vCPUs (AMD EPYC).", "HSE06 band edges of C, at listed points and over the zone, in our DFT code (2 atoms): 6 s on 16 vCPUs (AMD EPYC)."]}